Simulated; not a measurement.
{"material": "I-42m Cu₂CdSnTe₄(101) on R-3m RbErO₂(0001)", "family": "junctions of semiconductors and insulators", "design": {"substrate": "RbErO2", "film": "Cu2CdSnTe4", "fit": 1}, "method": "One abrupt interface between two stoichiometric slabs in vacuum, at 0 K, with the film strained to the substrate. Indices are on the axes of each space group's standard setting. Each crystal was relaxed beforehand in r²SCAN+rVV10 in VASP. The learned potential PET-MAD ranked its faces and endings, and with D3 chose the arrangement, and but for magnetic metals and some other magnets set the film's thinning and inner displacements and each slab's far face, which DFT holds as they are. r²SCAN+rVV10 in our DFT code (PAW, 480 eV, dipole correction) relaxed up to 6 Å on each side of the interface, and the same atoms of each slab alone, for up to three pairs of endings. The values are those of the pair with the highest work of separation less the cost of its two cuts, which is the potential's less what the bare slabs gain in DFT. Band edges are those of the unstrained bulk crystals in HSE06, plus any spin–orbit shift from r²SCAN in VASP, lined up by the atoms' potentials in each slab's middle, and followed to the interface along any field there.", "check_against_measurements": {"summary": "The valence offsets were compared with published measurements on 103 pairs, whatever face was measured, and the conduction offsets on 40, many of them derived from measured gaps. They were 0.91 and 0.93 eV off (root mean square). Half of the valence offsets were within 0.38 eV, but 19 missed by over 1 eV, and the worst by 3.9 eV. Sorted afterwards, those with a face that is said to be made neutral by a partly filled plane, or with a warning of a field, did no better than predicting no change, and those with a gap of over 6 eV were about 1.2 eV off. The work and the dipole are unchecked. About a fifth of the library was added after this comparison: most of its magnets, ordered alloys and semimetals, every crystal of over 24 atoms, and those with Pr, Nd or a noble gas.", "properties": {"valence offset": {"bar": "missed, with a mean error in a change of 0.92 eV, against a bar of 0.35 and 1.76 for predicting no change", "least_change_taken_as_resolved": "0.95 eV"}, "conduction offset": {"bar": "missed, with a mean error in a change of 0.70 eV, against a bar of 0.35 and 1.42 for predicting no change", "least_change_taken_as_resolved": "0.95 eV"}}}, "known_limit": "Where our DFT code holds a lanthanide's 4f shell in the core, it uses pslibrary's PAW files with an added f projector. That projector was set by agreement with VASP, so a repeat in VASP isn't wholly independent. Our DFT code often warns that a k-mesh, which is shifted off Γ, lacks the crystal's symmetry. For 107 bulk crystals with that warning, the HSE06 gaps were within 0.1 eV of VASP's. Its effect on the slabs is untested.", "warnings": ["Spin–orbit coupling may close or invert Cu₂CdSnTe₄'s gap, which these edges don't allow for, so they may be out by a few tenths of an eV.", "The 4f electrons of Er are held in the core, as for a trivalent atom, by pslibrary's PAW files with an added f projector that was set by agreement with VASP.", "Nothing tests how far the two crystals would react in time, or whether this interface could be grown. Other faces, endings or oxygen contents can give very different values."], "caution": "Some of these results are doubtful; see the notes after them.", "substrate": {"formula": "RbErO2", "space_group": "R-3m", "lattice_lengths_A": [3.425, 3.425, 19.4], "face": "(0001)", "cells_in_the_ending": 2, "outer_planes_before_relaxing": "Rb, O₂ at 2.1 Å", "on_the_relaxed_bare_face": "each element's outermost atom lies at a depth of 0.0 Å for Rb, 1.8 Å for O and 2.9 Å for Er", "hse06_gap_eV": 5.09, "r2scan_rvv10_gap_without_spin_orbit_coupling_eV": 4.09, "spin_orbit_coupling_included": true, "bare_ionisation_energy_eV": 2.08, "bare_electron_affinity_eV": -3.01}, "film": {"formula": "Cu2CdSnTe4", "space_group": "I-42m", "lattice_lengths_A": [6.214, 6.214, 12.35], "face": "(101)", "cells_in_the_ending": 1, "outer_planes_before_relaxing": "Te, Sn at 0.6 Å, Te at 1.2 Å, Cu at 2.0 Å", "on_the_relaxed_bare_face": "each element's outermost atom lies at a depth of 0.0 Å for Te, 0.8 Å for Sn, 1.8 Å for Cu and 3.1 Å for Cd", "note": "The lattice lengths are the unstrained crystal's, and the bare levels the strained film's.", "hse06_gap_eV": 0.51, "r2scan_rvv10_gap_without_spin_orbit_coupling_eV": 0.17, "spin_orbit_coupling_included": true, "bare_ionisation_energy_eV": 4.92, "bare_electron_affinity_eV": 4.41}, "fit": "2 cells of Cu₂CdSnTe₄(101) on 8 of RbErO₂(0001), with [010] along [1-100], in 81.3 Å² and 160 atoms; the film is strained by −0.9% and −4.5% in the plane and +3.2% along its normal", "values": {"valence_offset_eV": 0.51, "conduction_offset_eV": -4.07, "work_of_separation_J_per_m2": 0.47, "shortest_distance_across_A": 3.62, "interface_dipole_eV": 3.35, "alignment": "straddling (type I), with the lower conduction edge in Cu₂CdSnTe₄ and the higher valence edge in Cu₂CdSnTe₄"}, "standard_errors": {}, "definitions": {"valence_offset_eV": "The film's valence edge less the substrate's.", "conduction_offset_eV": "The film's conduction edge less the substrate's.", "work_of_separation_J_per_m2": "The energy to part the interface into two relaxed slabs, with the film still strained.", "shortest_distance_across_A": "The shortest distance between an atom of the substrate and one of the film.", "interface_dipole_eV": "How far joining raises the film's levels against the substrate's, from where a common vacuum level puts them."}, "search": ["the learned potential PET-MAD, with D3's dispersion, relaxed 32 placings of 2 pairs of endings, and has a work of separation of 0.71 J/m² for this one", "RbErO₂(0001) is made neutral by a partly filled outer plane, and ends, before relaxing and in 2 cells of its face, in Rb, O₂ at 2.1 Å", "Cu₂CdSnTe₄ ends, before relaxing and in one cell of its face, in Te, Sn at 0.6 Å, Te at 1.2 Å, Cu at 2.0 Å", "the potential has no spin, and was given Y in place of Er"], "other_endings": ["in the same DFT with Cu₂CdSnTe₄ ending in Cu, Te at 0.8 Å, Cd at 1.4 Å, Te at 2.0 Å, which ranks 0.23 J/m² behind: valence offset −0.09 eV, conduction offset −4.67 eV, dipole +3.06 eV and work of separation 0.24 J/m², with a bare ionisation energy of 5.23 eV for Cu₂CdSnTe₄ and Te–Rb nearest across (its joined cell's furthest atom, of Cu, moved 1.74 Å; less sure, for a field in a slab, charge in r²SCAN's own bands, states deep in a bare slab's gap, a rearranged joined cell and a rearranged bare slab)"], "bonding": "shortest distance across 3.62 Å (Te–Rb, the film's atom first); contacts within 1.17 times their covalent radii and 0.7 Å of both atoms' shortest: Te–Rb 7.4 per nm² at 3.62–3.94 Å, Sn–Rb 1.2 per nm² at 4.00 Å", "structure": {"cell_A": [[-5.137, -2.966, 0.0], [6.85, -11.864, 0.0], [0.0, 0.0, 57.6]], "symbols": "Rb O O Er Er O O Rb Rb O O Er Er O O Rb Rb O O Er Er O O Rb Rb O O Er Er O O Rb Rb O O Er Er O O Rb Rb O O Er Er O O Rb Rb O O Er Er O O Rb Rb O O Er Er O O Rb Rb O O Er Er O O Rb Rb O O Er Er O O Rb Rb O O Er Er O O Rb Rb O O Er Er O O Rb Cu Te Cd Te Cu Te Sn Te Cu Te Cd Te Cu Te Sn Te Cu Te Cd Te Cu Te Sn Te Cu Te Cd Te Cu Te Sn Te Cu Te Cd Te Cu Te Sn Te Cu Te Cd Te Cu Te Sn Te Cu Te Cd Te Cu Te Sn Te Cu Te Cd Te Cu Te Sn Te", "substrate_atoms": 96, "positions_from_the_learned_potential_A": [[1.58, -8.97, 7.05], [0.04, -9.86, 9.0], [3.36, -9.92, 8.89], [3.43, -7.9, 10.0], [1.7, -10.88, 10.14], [1.73, -8.88, 11.28], [5.1, -8.92, 11.23], [3.42, -9.89, 13.33], [0.0, -9.89, 13.33], [1.71, -10.88, 15.43], [3.42, -7.91, 15.43], [0.0, -11.86, 16.56], [1.71, -8.9, 16.56], [3.42, -9.89, 17.69], [0.0, -9.89, 17.69], [3.42, -7.91, 19.8], [1.71, -10.88, 19.8], [1.72, -8.89, 21.75], [0.02, -11.87, 21.78], [0.01, -9.88, 22.91], [3.43, -9.87, 23.01], [3.47, -7.89, 24.04], [1.7, -10.85, 24.13], [-0.25, -10.02, 26.15], [-0.13, -6.01, 7.05], [-1.67, -6.89, 9.0], [1.65, -6.96, 8.89], [1.72, -4.94, 10.0], [-0.01, -7.91, 10.14], [0.02, -5.92, 11.28], [3.39, -5.95, 11.23], [1.71, -6.92, 13.33], [-1.71, -6.92, 13.33], [-0.0, -7.91, 15.43], [1.71, -4.94, 15.43], [-1.71, -8.9, 16.56], [0.0, -5.93, 16.56], [1.71, -6.92, 17.69], [-1.71, -6.92, 17.69], [1.71, -4.94, 19.8], [0.0, -7.91, 19.8], [-0.01, -5.95, 21.8], [-1.71, -8.88, 21.78], [-1.73, -6.93, 23.09], [1.72, -6.93, 23.03], [1.68, -4.98, 24.09], [0.01, -7.94, 24.12], [0.14, -6.02, 26.14], [-1.84, -3.04, 7.05], [-3.38, -3.93, 9.0], [-0.07, -3.99, 8.89], [0.01, -1.97, 10.0], [-1.73, -4.95, 10.14], [-1.69, -2.95, 11.28], [1.67, -2.98, 11.23], [0.0, -3.95, 13.33], [-3.42, -3.95, 13.33], [-1.71, -4.94, 15.43], [-0.0, -1.98, 15.43], [-3.42, -5.93, 16.56], [-1.71, -2.97, 16.56], [0.0, -3.95, 17.69], [-3.42, -3.95, 17.69], [0.0, -1.98, 19.8], [-1.71, -4.94, 19.8], [-1.73, -2.98, 21.79], [-3.41, -5.91, 21.83], [-3.44, -3.96, 23.11], [0.0, -3.96, 22.99], [-0.05, -2.0, 24.1], [-1.66, -4.93, 24.17], [-1.65, -2.94, 26.17], [3.3, -11.94, 7.05], [1.75, -12.82, 9.0], [5.07, -12.89, 8.89], [5.14, -10.87, 10.0], [3.41, -13.85, 10.14], [3.45, -11.85, 11.28], [6.81, -11.88, 11.23], [5.14, -12.85, 13.33], [1.71, -12.85, 13.33], [3.42, -13.84, 15.43], [5.14, -10.88, 15.43], [1.71, -14.83, 16.56], [3.42, -11.86, 16.56], [5.14, -12.85, 17.69], [1.71, -12.85, 17.69], [5.14, -10.88, 19.8], [3.42, -13.84, 19.8], [3.4, -11.86, 21.79], [-5.11, -2.96, 21.83], [1.7, -12.86, 23.1], [-1.71, -0.99, 22.99], [5.09, -10.88, 24.09], [3.47, -13.8, 24.16], [3.51, -11.58, 26.15], [-0.17, -10.14, 49.45], [-0.36, -0.67, 50.55], [4.4, -11.89, 48.93], [3.73, -9.13, 48.6], [1.28, -8.25, 48.1], [2.77, -13.27, 47.1], [0.36, -12.01, 46.46], [0.52, -9.31, 45.88], [4.26, -12.89, 45.03], [4.64, -10.5, 44.25], [2.18, -9.34, 43.62], [-3.61, -2.18, 42.98], [0.99, -13.17, 42.18], [1.37, -10.79, 41.34], [-1.07, -9.62, 40.76], [5.11, -11.37, 40.15], [2.88, -10.5, 39.3], [3.26, -8.11, 38.52], [1.65, -14.36, 37.89], [1.86, -11.64, 37.25], [-0.39, -10.77, 36.45], [-0.87, -0.98, 35.61], [3.54, -11.67, 35.03], [3.73, -8.98, 34.42], [1.5, -8.07, 33.58], [2.76, -13.06, 32.77], [0.25, -11.96, 32.1], [0.27, -9.19, 31.65], [4.35, -12.73, 30.74], [5.04, -10.47, 29.64], [2.44, -9.19, 29.9], [2.85, -13.92, 29.03], [-1.03, -2.72, 49.45], [0.49, -8.09, 50.55], [-1.59, -7.45, 48.93], [-2.26, -4.68, 48.6], [0.42, -0.83, 48.1], [1.91, -5.86, 47.1], [-0.5, -4.59, 46.46], [-0.34, -1.9, 45.88], [-1.73, -8.45, 45.03], [-1.35, -6.05, 44.25], [-3.82, -4.89, 43.62], [2.38, -6.63, 42.98], [0.13, -5.75, 42.18], [0.52, -3.38, 41.34], [-1.92, -2.2, 40.76], [-0.88, -6.93, 40.15], [-3.12, -6.05, 39.3], [-2.73, -3.66, 38.52], [0.79, -6.95, 37.89], [1.0, -4.23, 37.25], [-1.25, -3.35, 36.45], [-0.01, -8.39, 35.61], [-2.45, -7.22, 35.03], [-2.26, -4.53, 34.42], [-4.48, -3.59, 33.57], [1.77, -5.66, 32.8], [-0.77, -4.59, 32.0], [-0.33, -1.88, 31.6], [-1.91, -8.1, 30.74], [-1.57, -5.82, 29.65], [0.9, -1.97, 29.04], [2.39, -6.69, 28.88]], "relaxed_positions_A": [[1.58, -8.97, 7.05], [0.04, -9.86, 9.0], [3.36, -9.92, 8.89], [3.43, -7.9, 10.0], [1.7, -10.88, 10.14], [1.73, -8.88, 11.28], [5.1, -8.92, 11.23], [3.42, -9.89, 13.33], [0.0, -9.89, 13.33], [1.71, -10.88, 15.43], [3.42, -7.91, 15.43], [0.0, -11.86, 16.56], [1.71, -8.9, 16.56], [3.42, -9.89, 17.69], [0.0, -9.89, 17.69], [3.42, -7.91, 19.8], [1.71, -10.88, 19.8], [1.72, -8.89, 21.83], [0.02, -11.87, 21.86], [0.02, -9.88, 22.94], [3.42, -9.87, 23.02], [3.47, -7.89, 24.04], [1.71, -10.85, 24.11], [-0.2, -10.03, 26.16], [-0.13, -6.01, 7.05], [-1.67, -6.89, 9.0], [1.65, -6.96, 8.89], [1.72, -4.94, 10.0], [-0.01, -7.91, 10.14], [0.02, -5.92, 11.28], [3.39, -5.95, 11.23], [1.71, -6.92, 13.33], [-1.71, -6.92, 13.33], [0.0, -7.91, 15.43], [1.71, -4.94, 15.43], [-1.71, -8.9, 16.56], [0.0, -5.93, 16.56], [1.71, -6.92, 17.69], [-1.71, -6.92, 17.69], [1.71, -4.94, 19.8], [0.0, -7.91, 19.8], [-0.02, -5.95, 21.87], [-1.72, -8.88, 21.86], [-1.73, -6.93, 23.09], [1.73, -6.93, 23.04], [1.67, -4.98, 24.07], [0.01, -7.93, 24.11], [0.13, -6.02, 26.11], [-1.84, -3.04, 7.05], [-3.38, -3.93, 9.0], [-0.07, -3.99, 8.89], [0.01, -1.97, 10.0], [-1.73, -4.95, 10.14], [-1.69, -2.95, 11.28], [1.67, -2.98, 11.23], [0.0, -3.95, 13.33], [-3.42, -3.95, 13.33], [-1.71, -4.94, 15.43], [0.0, -1.98, 15.43], [-3.42, -5.93, 16.56], [-1.71, -2.97, 16.56], [0.0, -3.95, 17.69], [-3.42, -3.95, 17.69], [0.0, -1.98, 19.8], [-1.71, -4.94, 19.8], [-1.74, -2.98, 21.86], [-3.41, -5.91, 21.9], [-3.44, -3.96, 23.11], [0.0, -3.96, 23.0], [-0.05, -2.01, 24.07], [-1.67, -4.92, 24.15], [-1.65, -2.93, 26.11], [3.3, -11.94, 7.05], [1.75, -12.82, 9.0], [5.07, -12.89, 8.89], [5.14, -10.87, 10.0], [3.41, -13.85, 10.14], [3.45, -11.85, 11.28], [6.81, -11.88, 11.23], [5.14, -12.85, 13.33], [1.71, -12.85, 13.33], [3.42, -13.84, 15.43], [5.14, -10.88, 15.43], [1.71, -14.83, 16.56], [3.42, -11.86, 16.56], [5.14, -12.85, 17.69], [1.71, -12.85, 17.69], [5.14, -10.88, 19.8], [3.42, -13.84, 19.8], [3.4, -11.87, 21.87], [-5.11, -2.96, 21.91], [1.7, -12.86, 23.1], [-1.71, -0.98, 23.0], [5.09, -10.89, 24.07], [3.47, -13.8, 24.15], [3.48, -11.59, 26.12], [-0.18, -10.12, 49.42], [-0.37, -0.66, 50.52], [4.4, -11.88, 48.9], [3.73, -9.12, 48.57], [1.28, -8.23, 48.07], [2.76, -13.26, 47.07], [0.36, -11.99, 46.43], [0.51, -9.3, 45.85], [4.26, -12.88, 45.0], [4.64, -10.49, 44.21], [2.17, -9.33, 43.59], [-3.61, -2.16, 42.95], [0.99, -13.15, 42.15], [1.37, -10.78, 41.31], [-1.07, -9.61, 40.73], [5.11, -11.36, 40.12], [2.87, -10.48, 39.27], [3.26, -8.09, 38.48], [1.65, -14.35, 37.86], [1.85, -11.63, 37.22], [-0.4, -10.76, 36.42], [-0.87, -0.96, 35.58], [3.54, -11.66, 35.0], [3.73, -8.96, 34.39], [1.51, -8.04, 33.56], [2.76, -13.06, 32.73], [0.23, -11.99, 32.04], [0.38, -9.21, 31.61], [4.34, -12.72, 30.71], [4.98, -10.45, 29.58], [2.32, -9.22, 29.59], [2.88, -13.95, 29.01], [-1.03, -2.71, 49.42], [0.49, -8.07, 50.52], [-1.59, -7.43, 48.9], [-2.27, -4.67, 48.57], [0.42, -0.82, 48.07], [1.91, -5.85, 47.07], [-0.5, -4.58, 46.43], [-0.34, -1.88, 45.85], [-1.74, -8.43, 45.0], [-1.35, -6.04, 44.21], [-3.82, -4.88, 43.59], [2.38, -6.61, 42.95], [0.13, -5.74, 42.15], [0.51, -3.36, 41.31], [-1.93, -2.19, 40.73], [-0.88, -6.91, 40.12], [-3.12, -6.04, 39.27], [-2.74, -3.64, 38.48], [0.79, -6.93, 37.86], [1.0, -4.22, 37.22], [-1.25, -3.34, 36.42], [-0.01, -8.38, 35.58], [-2.45, -7.21, 35.0], [-2.27, -4.52, 34.39], [-4.48, -3.57, 33.55], [1.78, -5.65, 32.76], [-0.77, -4.6, 31.98], [-0.35, -1.87, 31.6], [-1.81, -8.12, 30.76], [-1.56, -5.85, 29.64], [0.89, -1.99, 29.05], [2.43, -6.63, 28.85]], "largest_force_eV_per_A": 0.045}, "notes_on_the_results": {"warnings": ["Alone, the slab of RbErO₂ has states deep in its gap, as a face that isn't fully reconstructed does. Its bare levels, the dipole and the work may therefore be far from a real surface's, and so may the line-up where the crystals hardly bond.", "The joined cell has next to no gap in r²SCAN, so the offsets depend on how the states there are filled.", "The joined cell has rearranged, moving an atom of Rb in RbErO₂ by 2.2 Å, and another search could end elsewhere.", "Alone, the slab of RbErO₂ has rearranged, moving an atom of Rb by 2.2 Å, much as in the joined cell. Its bare levels are that slab's, and the work is measured against it."]}, "run_times": ["structure search with the learned potential PET-MAD and D3 (160 atoms): 399 s on 16 vCPUs (AMD EPYC).", "r²SCAN+rVV10 potentials and edges of a bulk crystal in our DFT code, 2 runs (4 to 8 atoms): 5 to 8 s each on 16 vCPUs (AMD EPYC).", "HSE06 band edges of a bulk crystal in our DFT code (4 atoms): 30 s on 16 vCPUs (Intel Xeon).", "HSE06 band edges of a bulk crystal in our DFT code (8 atoms): 22 s on 16 vCPUs (Intel Xeon).", "r²SCAN+rVV10 relaxation of a slab in our DFT code, 4 runs (64 to 160 atoms): 126 to 1,779 s each on 16 vCPUs (AMD EPYC).", "r²SCAN+rVV10 single point of a slab in our DFT code, 5 runs (64 to 160 atoms): 49 to 702 s each on 16 vCPUs (AMD EPYC, Intel Xeon).", "r²SCAN+rVV10 relaxation of a slab in our DFT code (96 atoms): 448 s on 16 vCPUs (AMD EPYC)."]}